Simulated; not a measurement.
{"reaction": "AlH(CH3)(NH2) + NH3 → AlH(NH2)2 + CH4", "what": "Protolysis in the gas: the NH2 of NH3 takes the place of CH3 on Al, and that leaves with its H.", "about": "One reaction of two uncharged molecules in the gas. The first is a precursor for atomic layer or chemical vapour deposition, a fragment of one or the product of its earlier exchanges, and the other a co-reactant, etchant, by-product or radical that it may meet. Such reactions run where doses overlap, and are only analogues of those on a surface. The reaction was listed by rule, so the same pair may react faster in another way, and its molecules may never have been made. Each is taken as a monomer, though some, such as BH3 and many of Al's, dimerise. Formulas show which atoms are joined, and no multiple bonds.", "method": {"program": "PySCF 2.15.1, in Gaussian basis sets with density fitting. Elements beyond Kr have scalar-relativistic core potentials, and lighter ones no relativity.", "search": "The learned potential OrbMol-v2 searched each molecule's shapes, conformers and spins. It sought the path from random guesses with the bonds half made, and by drawing the free molecules together, and followed each saddle down on both sides. Isomers of one complex are taken to interconvert freely.", "structures": "The lowest few forms of each molecule and the lowest path's saddles were relaxed in ωB97X-D3(BJ), in def2-TZVP with def2-SVP on C and H. So were that path's intermediates, and the reactants' complex and the deepest one where the potential binds them by over 34 kJ/mol, in one whole spin. That functional also gave the harmonic vibrations (by finite differences), the dipoles, the Mayer bond orders and the Hirshfeld charges, whose free atoms are spherical, spin-restricted Hartree–Fock ones.", "energies": "Single points on those structures in def2-TZVPD, with no counterpoise correction. ωB97M-V is the main method, and each molecule has the spin that is lowest in it. Open shells are unrestricted, and so is a singlet saddle, pair's complex or molecule with a partly filled d shell, where ωB97X-D3(BJ) finds that lower. Those states were tested for stability only in that functional, from which the others start. The d⁰ molecules of Cr, Ru and Os were tested too, unless a doubt says otherwise, but are taken as open shells only where all four functionals prefer that by 8 kJ/mol or more, since exact exchange favours it. Other singlet molecules are restricted and untested. r²SCAN has no exact exchange, and usually puts barriers too low. Spin–orbit coupling is left out, but for the levels of free O, OH and halogen atoms, which are from separate first-order PBE0 runs in our DFT code.", "CCSD(T)": "On restricted Hartree–Fock orbitals with a frozen core, in def2-TZVPP, plus MP2's change on going to def2-QZVPP. It isn't extrapolated to a complete basis. Transition metals' outer s and p shells, and the d shells of Ga to Br and In to I, are correlated in these valence bases with no counterpoise correction, which overbinds their saddles and complexes (by up to 26 kJ/mol, or 39%, in a few tests in MP2).", "thermal_terms": "Ideal gases at 1 bar, of rigid rotors with unscaled harmonic vibrations, each in one conformer. The entropy of modes under about 100 cm⁻¹ is damped by Grimme's formula. All the methods share these terms.", "rates": "Transition-state theory from the free reactants over each saddle, with Eckart's tunnelling. That is in series with their meeting, as hard spheres 5 Å across, and with the products' parting, by detailed balance with such a meeting (or for a single product, with its falling apart at kT/h). They're forward rates, in the limit of high pressure, with any complex in a steady state. An error of 10 kJ/mol changes one eightfold at 300 °C. The shared entropies' error can be tenfold too, and isn't in the spread."}, "known_errors": ["Against measurements on small molecules, ωB97M-V missed three of our five marks. Its reaction enthalpies are off by 7 kJ/mol on average (8%) in 27 cases with no transition metal, which passed, and by 20 (24%) in 14 with one, which missed. Its 16 rates of abstraction are off threefold on average, which passed. Its 12 other rates are off twentyfold, and their changes between like cases by 106%, which missed. The worst are its only two of transition metals: Ti(NMe2)4 with NH3 is ten million times too slow, for no known reason, and Fe(CO)4 with H2, which changes spin, 20,000 times too fast. Its 20 activation energies are off by 7 kJ/mol (42%), which missed. In that order CCSD(T), which lacks that Ti case, is off by 6%, 16%, elevenfold, eightfold and 21%. Four more cases have no calculated rate. Nearly all the rates are of silanes and germanes, and none is of Mo, W, Ru, Rh or Ir, nor of an exchange between centres, a silylation, an addition to an oxo or a transfer of O.", "In 47 random cases with a rate, most of them small, a separate search from other random starts gave one over ten times higher in 1 (2%), by 300,000 times, and over ten times lower in 2.", "DFT refines only the potential's lowest saddle for a stage, unless that fails. "], "molecules": {"AlH(CH3)(NH2)": {"spin": "singlet", "reacting_bonds": ["Al–C 1.95 Å, order 1.08"], "charges_e": ["Al +0.54"], "dipole_D": 1.06, "symmetry_number": 1}, "NH3": {"spin": "singlet", "reacting_bonds": ["H–N 1.01 Å, order 1.00"], "dipole_D": 1.7, "symmetry_number": 3}, "AlH(NH2)2": {"spin": "singlet", "reacting_bonds": ["Al–N 1.77 Å, order 1.18"], "charges_e": ["Al +0.55"], "dipole_D": 1.19, "symmetry_number": 2}, "CH4": {"spin": "singlet", "reacting_bonds": ["H–C 1.10 Å, order 1.00"], "dipole_D": 0.0, "symmetry_number": 12}}, "reaction_enthalpy_at_298_K_kJ_mol": {"ωB97M-V": -90.3, "PW6B95-D3(BJ)": -91.4, "PBE0-D3(BJ)": -86.4, "r²SCAN-D4": -92.8, "CCSD(T)": -92.2, "range": "6.4 kJ/mol, 7% of their mean size", "signs": "agree"}, "of_which_zero_point_kJ_mol": 0.8, "reaction_entropy_at_298_K_J_mol_K": -19.0, "ωB97M-V_reaction_free_energy_at_1_bar_kJ_mol": {"100 °C": -83.5, "200 °C": -82.1, "300 °C": -80.7, "400 °C": -79.3}, "paths": [{"whole_spin": "singlet", "tries": 264, "path": "The lowest found. A lower one may exist.", "stages": [{"saddle_between": "the reactants' complex and the products' complex, by descents in DFT", "imaginary_mode_cm-1": "1509i", "enthalpy_over_the_free_reactants_at_298_K_kJ_mol": {"ωB97M-V": 39.2, "PW6B95-D3(BJ)": 37.8, "PBE0-D3(BJ)": 25.4, "r²SCAN-D4": 18.9, "CCSD(T)": 42.3, "range": "23.4 kJ/mol, 72% of their mean size", "signs": "agree"}, "of_which_zero_point_kJ_mol": -3.7, "entropy_at_298_K_J_mol_K": -141.5, "parting": ["Al–C 2.17 Å, order 0.60", "H–N 1.33 Å, order 0.41"], "forming": ["Al–N 1.92 Å, order 0.69", "H–C 1.43 Å, order 0.42"], "other_bonds_between_the_two": ["Al–H 1.81 Å, order 0.17"], "charge_on_the_first_reactants_atoms_e": -0.04, "structure_Å": "Al 0.00 0.00 0.00; C -0.74 1.90 0.76; H -1.41 1.89 1.63; H -0.88 2.84 0.21; H 0.29 1.96 1.17; H 1.29 0.26 -0.88; N 0.06 -1.20 1.32; H -0.67 -1.40 1.98; H 0.91 -1.68 1.59; N -1.65 0.04 -0.99; H -2.41 -0.57 -0.73; H -1.43 1.09 -0.20; H -1.66 0.20 -1.98"}], "lowest_complexes_found": [{"what": "the reactants' complex", "enthalpy_over_the_free_reactants_at_298_K_kJ_mol": {"ωB97M-V": -85.9, "PW6B95-D3(BJ)": -84.5, "PBE0-D3(BJ)": -88.7, "r²SCAN-D4": -89.6, "range": "5.1 kJ/mol, 6% of their mean size", "signs": "agree"}, "entropy_at_298_K_J_mol_K": -128.9, "parting": ["Al–C 1.97 Å, order 1.05", "H–N 1.02 Å, order 0.97"], "forming": ["Al–N 2.08 Å, order 0.47", "H–C 3.21 Å, order 0.00"], "charge_on_the_first_reactants_atoms_e": -0.3}]}], "rates": {"°C": [100, 200, 300, 400], "log10_rate_constant_cm3_per_molecule_and_s": {"ωB97M-V": [-18.6, -17.5, -16.7, -16.1], "PW6B95-D3(BJ)": [-18.4, -17.3, -16.6, -16.0], "PBE0-D3(BJ)": [-16.7, -16.0, -15.4, -15.0], "r²SCAN-D4": [-15.8, -15.3, -14.9, -14.5], "CCSD(T)": [-19.0, -17.8, -17.0, -16.3], "range": [3.2, 2.5, 2.1, 1.8]}, "ωB97M-V_log10_chance_per_collision": [-9.3, -8.3, -7.6, -7.0], "ωB97M-V_limited_at_300_°C_by": "a saddle", "ωB97M-V_tunnelling_factor_at_the_highest_saddle": [5.2, 2.6, 1.9, 1.6]}, "run_times": ["search over shapes, conformers and spins, with the learned potential OrbMol-v2, 4 runs (4 to 9 atoms): 9 to 28 s each on 4 vCPUs (AMD EPYC, Intel Xeon).", "ωB97X-D3(BJ) relaxations and vibrations, and single points in four functionals, in PySCF, 4 runs (4 to 9 atoms): 15 to 141 s each on 4 vCPUs (AMD EPYC).", "search for a reaction's path, with the learned potential OrbMol-v2, 2 runs (13 atoms): 275 to 533 s each on 16 vCPUs (AMD EPYC).", "ωB97X-D3(BJ) saddle search and vibrations, and single points in four functionals, in PySCF (13 atoms): 607 s on 8 vCPUs (AMD EPYC).", "ωB97X-D3(BJ) relaxation of a complex, its vibrations, and single points in four functionals, in PySCF (13 atoms): 288 s on 8 vCPUs (AMD EPYC).", "CCSD(T) in a triple-zeta basis, and MP2 in that and a quadruple-zeta one, in PySCF (13 atoms): 358 s on 8 vCPUs (AMD EPYC).", "CCSD(T) in a triple-zeta basis, and MP2 in that and a quadruple-zeta one, in PySCF, 4 runs (4 to 9 atoms): 7 to 145 s each on 4 vCPUs (AMD EPYC)."]}